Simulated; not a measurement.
{"formula": "Fr2Hg3Po2", "space_group": "C2/m", "property": "relaxed structure and formation energy", "method": {"name": "r²SCAN+rVV10", "program": "dft", "known_error": "On compounds with a large volume per atom in our tests, it missed measured formation enthalpies by 0.06 eV per atom and volumes by 1.7% on average."}, "notes": ["A learned potential took the relaxation's first steps, and DFT finished it. No distortion of lower symmetry was looked for, except any that an order of spins or orbitals brings, so the crystal may be unstable against one.", "The values with spin–orbit coupling rest on a further run, with no atom moved. All the others leave it out.", "The hull is built from a list of measured and predicted phases of these elements, in the same method. Most of those were relaxed by a learned potential and then loosely by DFT, which in a few left the potential's cell as it was.", "The density takes Po's mass number as 209.", "A label such as Hg1 counts that element's sites, in the structure's order.", "Our list of phases has no other structure of this formula, so none was compared.", "Nearly all the compounds of Fr and Po from which the hull is built are copies of like elements' compounds, so a missing competing phase is likelier than usual.", "Polonium and francium have no stable isotopes, so this crystal is radioactive.", "Its two gaps alone don't show whether spin–orbit coupling has inverted the bands."], "caution": "Some of these results are doubtful; see the notes after them.", "structure": {"cell": {"a": 14.494, "b": 4.972, "c": 8.059, "beta": 89.51}, "sites": [["Fr", "4i", 0.3618, 0, 0.2584], ["Hg", "2a", 0, 0, 0], ["Hg", "4i", 0.0697, 0, 0.3819], ["Po", "4i", 0.3474, 0, 0.759]], "relaxed_in": "r²SCAN+rVV10", "before_relaxation": {"source": "a guess, made by putting other elements into another crystal's structure, with its cell estimated from like compounds, by learned potentials and a fit to DFT's volumes", "space_group": "C2/m", "cell": {"a": 14.784, "b": 5.086, "c": 8.331, "beta": 90.47}, "sites": [["Fr", "4i", 0.3577, 0, 0.2509], ["Hg", "2a", 0, 0, 0], ["Hg", "4i", 0.0702, 0, 0.3879], ["Po", "4i", 0.3509, 0, 0.7468]]}}, "values": {"formation_energy_eV_per_atom": -0.494, "energy_above_hull_meV_per_atom": 46, "band_gap_eV": 0.0, "states_at_fermi_level_per_eV_per_atom": 0.005, "unenhanced_sommerfeld_coefficient_mJ_per_K2_per_mol_of_atoms": 0.011, "density_g_per_cm3": 8.38, "volume_Å3_per_atom": 41.48, "magnetic_order": "none", "formation_energy_with_spin_orbit_eV_per_atom": -0.486, "band_gap_with_spin_orbit_eV": 0.08, "dimensions_of_bonding": 3, "is_polar": false, "nearest_neighbours_Å": {"Hg–Hg": 2.76, "Hg–Po": 2.98, "Fr–Hg": 3.8}, "neighbours": {"Fr": "7 Hg at 3.80 to 4.34 Å and 5 Po at 3.92 to 4.22 Å", "Hg1": "2 Hg at 3.25 Å (180° apart) and 4 Fr at 3.80 Å", "Hg2": "2 Hg at 2.76 and 3.25 Å, 2 Po at 2.98 Å and 5 Fr (2 at 3.95, 2 at 4.04 and 1 at 4.34 Å)", "Po": "2 Hg at 2.98 Å (113° apart) and 5 Fr at 3.92 to 4.22 Å [2 more Hg at 3.86 Å]"}, "lowest_mixture_of_other_formulas": [{"formula": "FrHgPo", "space_group": "Immm", "share_of_atoms": 0.857, "formation_energy_eV_per_atom": -0.629, "structure_is_by_analogy": true}, {"formula": "Hg", "share_of_atoms": 0.143}], "energy_above_that_mixture_meV_per_atom": 46}, "notes_on_the_results": {"notes": ["The states at the Fermi level are averaged over about 0.1 eV. The mesh of k-points doesn't resolve so few, so they and the Sommerfeld coefficient are only rough.", "The formation energy is relative to bcc Fr (a calculated form, as the solid has never been made), solid Hg and simple cubic Po.", "The relaxed crystal is itself among the listed phases, one built by analogy with a form of Cs₂Hg₃Te₂.", "No lower state came from starting with parallel spins.", "Any gap is under 0.05 eV, as the valence and conduction bands touch or nearly do. They are at most 0.02 eV apart.", "Its bands, in r²SCAN+rVV10, touch or overlap only slightly, and that functional can close a real gap."]}, "run_times": {"relaxation_and_ground_state": ["The learned potential PET-MAD, first guess at the structure, which DFT may not use (7 atoms): 7 s on 4 vCPUs (AMD EPYC).", "r²SCAN+rVV10 single point, 2 runs (7 atoms): 37 s (120 k-points, light settings) and 1.8 min (36 k-points, spin-polarised) on 4 vCPUs (Intel Xeon).", "r²SCAN+rVV10 single point, 2 runs (7 atoms, 120 k-points, spin-polarised, light settings): 28 to 29 s each on 16 vCPUs (Intel Xeon).", "r²SCAN+rVV10 relaxation, 2 runs (7 atoms): 2.2 min (324 k-points, 4 steps) and 8.2 min (144 k-points, 31 steps) on 16 vCPUs (Intel Xeon).", "r²SCAN+rVV10 single point with band energies, 3 runs (7 atoms, 162 k-points): from 20 s (bands at 22 k-points) to 85 s (bands at 236 k-points) on 16 vCPUs (Intel Xeon), summing to 2.3 min.", "r²SCAN+rVV10 single point with density of states (7 atoms, 72 k-points, 576-point k-mesh for the density of states): 15 s on 16 vCPUs (Intel Xeon).", "r²SCAN+rVV10+SOC single point with density of states (7 atoms, 72 k-points, 576-point k-mesh for the density of states): 3.8 min on 16 vCPUs (Intel Xeon).", "r²SCAN+rVV10+SOC single point with band energies, 2 runs (7 atoms, 72 k-points): 1.9 min (bands at 13 k-points) and 13 min (with a search for the band edges over many further k-points) on 16 vCPUs (Intel Xeon).", "Together these used 8.8 vCPU-hours."]}}